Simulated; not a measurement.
{"series": "Fe clusters on bare tetragonal W₂N(001), of the β-Mo₂N type", "what_changes": "the number of atoms", "about": "These values are gathered from the members' own records, and the series may have further members that aren't given here. A pair of members is compared in the methods that have both. The methods disagree on it if two put it in opposite orders, each by more than any stated margin, and it's otherwise too close to tell if one is within that margin. Signs are counted likewise. A percentage is null where the mean size is within the margin. Agreement between methods doesn't show that they're right.", "quantities": [{"quantity": "energy per atom over the bulk metal, in eV", "methods_and_checks": ["Slab DFT in our DFT code, on the lowest flat and heaped clusters that a search with learned potentials and DFT found. Each semilocal method relaxed those, and any hybrid's or VASP's values are single points. A positive binding is a gain. One that breaks or much stretches a bond of the slab counts as reacted, and is used only where no other was found, or where most clusters react. A cluster is heaped if an atom sits on top of others, or stands over 1.2 Å above one and clearly further from the slab, so an upright one counts. Any other is called flat, and can be tilted, puckered or even three-dimensional. Either may be a saddle. This method missed our own marks against measurements. In r²SCAN+rVV10, dimers' binding on metals had a median error of 47% (0.09 eV; always guessing the measured median gives 34%), too strong in 6 of 14, with the right sign in 10 of 11 changes over 0.1 eV. Lone atoms' binding, nearly all on metals, had a median error of 26% (0.53 eV; always guessing the measured median gives 15%), too strong in 21 of 26, with the right sign in 48 of 62 changes over 0.1 eV. Whether the flat cluster of six is the lower gave the observed wetting in 50 of 59 pairs, and wrongly said 'wets' in 9 and 'does not wet' in 0, while guessing that metals alone are wetted gets 50. No nitride, silica or passivated face was among these. The search can miss a form's lowest cluster, and the slab, its mesh or a sheet's cell can be too small. A search of twice the effort from another seed, on 25 random pairs whose surface mostly stays intact, ended over 0.1 eV lower for 8 of 129 structures and as much higher for 1 (by at most 1.2 eV, or 11% of that one's binding against free atoms). It found 6 forms that the first hadn't, and missed 3. With a denser mesh (and a metal one layer thicker) or a wider sheet, the binding per atom of 12 clusters of four against free atoms moved by at most 0.09 eV (2%). Heaped less flat moved by at most 0.11 eV (10% of its mean size), but for one case whose new search missed the lowest heap, by 2.0 eV."], "members": [{"member": "2 atoms", "note": "The surface reacts, and a lower structure may well have been missed.", "PBEsol": 0.03, "r²SCAN+rVV10": 0.08, "RPBE": 0.06}, {"member": "3 atoms", "note": "The surface reacts, and a lower structure may well have been missed.", "PBEsol": -0.16, "r²SCAN+rVV10": -0.08, "RPBE": -0.11}], "agreement": {"margin": 0.04, "r²SCAN+rVV10 against PBEsol": {"on_each_member's_sign": {"agree": 1, "disagree": 0, "too_close_to_tell": 1}, "on_each_pair's_order": {"agree": 1, "disagree": 0}, "mean_difference": 0.065, "mean_absolute_difference_as_percent_of_the_mean_size": 68.4, "mean_absolute_difference_in_changes_between_members_as_percent_of_their_mean_size": 15.8}, "RPBE against PBEsol": {"on_each_member's_sign": {"agree": 1, "disagree": 0, "too_close_to_tell": 1}, "on_each_pair's_order": {"agree": 1, "disagree": 0}, "mean_difference": 0.04, "mean_absolute_difference_as_percent_of_the_mean_size": 42.1, "mean_absolute_difference_in_changes_between_members_as_percent_of_their_mean_size": 10.5}}}]}